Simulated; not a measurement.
{"formula": "PmScS3", "space_group": "Pnma", "property": "Bader charges", "method": {"name": "r²SCAN, with Bader's analysis of the density", "program": "our DFT code", "known_error": "In our tests on ten compounds of lanthanides with 4f in the core, our DFT code's charge on the lanthanide was 0.03 to 0.08 e higher than VASP's, and no other element's differed by more."}, "notes": ["A Bader charge is not an oxidation state: in a salt it's usually smaller, and in an alloy it also counts how the atoms share the space.", "Our own script averages the atoms' charges, and gives any maximum of the density on a bond between two like atoms of a non-metal or metalloid to those atoms.", "The remaining notes are on the crystal's structure and ground state.", "Pm is calculated as trivalent, with its 4f electrons held in the core, so their moment and levels are left out. Its PAW file is pslibrary's, regenerated with an added f projector that was set by agreement with VASP.", "The gap in r²SCAN is usually too narrow, but the 4f levels that are left out, above all Pr's and Tb's, can really lie inside a wide gap, and make the real one narrower still."], "structure": {"cell": {"a": 7.127, "b": 9.559, "c": 6.475}, "sites": [["Pm", "4c", 0.0979, 0.25, 0.4628], ["Sc", "4a", 0, 0, 0], ["S", "4c", 0.4607, 0.25, 0.6317], ["S", "8d", 0.1867, 0.564, 0.6781]], "relaxed_in": "r²SCAN", "starting_structure": "a guess, made by putting other elements into another crystal's structure, and relaxing or resizing it with learned potentials"}, "values": {"mean_charges_e": {"Pm": 1.99, "Sc": 1.88, "S": -1.29}, "mean_basin_volumes_Å3": {"Pm": 18.3, "Sc": 9.9, "S": 27.4}}, "ground_state": {"method": "r²SCAN", "program": "our DFT code", "energy_above_hull_meV_per_atom": 0, "magnetic_order_without_4f_moments": "none"}, "run_times": {"this_property": ["Our DFT code, r²SCAN single point with Bader charges (20 atoms, 96 k-points): 26 s on 4 vCPUs (Intel Xeon)."]}}